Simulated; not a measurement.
{"material": "Pmmn Cu₃Al(001) on R-3m Bi₂Te₂S(0001)", "family": "metals on semiconductors and insulators", "design": {"substrate": "Bi2Te2S", "film": "Cu3Al", "fit": 1}, "method": "One abrupt interface between two stoichiometric slabs in vacuum, at 0 K, with the film strained to the substrate. Indices are on the axes of each space group's standard setting. Each crystal was relaxed beforehand in r²SCAN+rVV10 in VASP. The learned potential PET-MAD ranked its faces and endings, and with D3 chose the arrangement, and but for magnetic metals and some other magnets set the film's thinning and inner displacements and each slab's far face, which DFT holds as they are. r²SCAN+rVV10 in our DFT code (PAW, 480 eV, dipole correction) relaxed up to 6 Å on each side of the interface, and the same atoms of each slab alone, for up to three pairs of endings. The values are those of the pair with the highest work of separation less the cost of its two cuts, which is the potential's less what the bare slabs gain in DFT. Band edges are those of the unstrained bulk crystals in HSE06, plus any spin–orbit shift, lined up by the atoms' potentials in each slab's middle, and followed to the interface along any field there. The spin–orbit shifts of Bi₂Te₂S are HSE06's own, on that build. They're how far the whole zone's edges move, against the mean potential, when the coupling is turned on.", "check_against_measurements": {"summary": "The barriers were compared with published measurements on 249 pairs, whatever face was measured and with a pair's two barriers related by its measured gap, and were 0.45 eV off for electrons and 0.53 for holes (root mean square), with the largest misses on wide gaps. Their differences between two substrates under one metal beat predicting none, though for electrons only narrowly without the gaps of over 5 eV, but those between two metals on one substrate didn't: they were 0.44 eV off against 0.38, though 70% of those measured at 0.2 eV or more had the right sign. The works were compared with those of 62 pairs, mostly from liquid drops on ceramics or glass and then raised by 28% (the median by which the solid metals' calculated surface energies exceed their liquids' measured surface tensions), and were 0.76 J/m² too high on average, most of all on nitrides, SiC and diamond, and their differences were worse than predicting none (1.04 against 0.54 J/m²). The dipole is unchecked. Where two metals' barriers were calculated to differ by 0.65 eV or more, the measured difference was typically a third of that, so a ranking of metals is the calculation's, and may not hold in real contacts. The 25 electron barriers that were calculated at 0.6 eV or less, with 1.5 eV or more for holes, were 0.5 eV too low on average. About a fifth of the library was added after this comparison: most of its magnets, ordered alloys and semimetals, every crystal of over 24 atoms, and those with Pr, Nd or a noble gas. Eleven electron barriers with those metals, seven of them Cr's, were then 0.77 eV off, or 0.43 without Cr on BN, which was 2.2 eV too low. Three more were stopped unfinished.", "properties": {"electron barrier": {"bar": "missed, with an error in a change of substrate of 0.63 eV, against a bar of 0.40 and 1.31 for predicting no change", "least_change_taken_as_resolved": "0.65 eV"}, "hole barrier": {"bar": "missed, with an error in a change of substrate of 0.80 eV, against a bar of 0.40 and 1.71 for predicting no change", "least_change_taken_as_resolved": "0.8 eV"}}, "failed": {"a barrier's change between two metals on one substrate": "an error of 0.44 eV, against a bar of 0.40 and 0.38 for predicting no change", "work of separation": "an error in a change of 1.04 J/m², against a bar of 0.45 and 0.54 for predicting no change"}}, "known_limit": "Against measurements of liquid metals on crystals with a gap, this method's works of separation did worse than predicting no change. They are those of ideal, clean faces, and can be many times the measured ones, above all on diamond, SiC and nitrides. Our DFT code often warns that a k-mesh, which is shifted off Γ, lacks the crystal's symmetry. For 107 bulk crystals with that warning, the HSE06 gaps were within 0.1 eV of VASP's. Its effect on the slabs is untested.", "warnings": ["Nothing tests how far the two crystals would react in time, or whether this interface could be grown. Other faces, endings or oxygen contents can give very different values."], "caution": "Some of these results are doubtful; see the notes after them.", "substrate": {"formula": "Bi2Te2S", "space_group": "R-3m", "lattice_lengths_A": [4.259, 4.259, 30.581], "face": "(0001)", "cells_in_the_ending": 1, "outer_planes_before_relaxing": "Te, Bi at 1.8 Å", "on_the_relaxed_bare_face": "each element's outermost atom lies at a depth of 0.0 Å for Te, 1.8 Å for Bi and 3.5 Å for S", "hse06_gap_eV": 0.14, "r2scan_rvv10_gap_without_spin_orbit_coupling_eV": 0.61, "spin_orbit_coupling_included": true, "bare_ionisation_energy_eV": 5.33, "bare_electron_affinity_eV": 5.2}, "film": {"formula": "Cu3Al", "space_group": "Pmmn", "lattice_lengths_A": [4.175, 5.096, 4.498], "face": "(001)", "cells_in_the_ending": 1, "outer_planes_before_relaxing": "Cu₂, CuAl at 0.8 Å, CuAl at 2.3 Å", "on_the_relaxed_bare_face": "each element's outermost atom lies at a depth of 0.0 Å for Cu and 0.6 Å for Al", "note": "The lattice lengths are the unstrained crystal's, and the bare levels the strained film's.", "bare_work_function_eV": 4.77}, "fit": "3 cells of Cu₃Al(001) on 4 of Bi₂Te₂S(0001), with [100] along [1-210], in 62.8 Å² and 132 atoms; the film is strained by +2.0% and −3.5% in the plane and +1.0% along its normal", "values": {"electron_barrier_eV": null, "hole_barrier_eV": null, "work_of_separation_J_per_m2": 0.69, "shortest_distance_across_A": 2.62, "interface_dipole_eV": null}, "standard_errors": {"electron_barrier_eV": null, "hole_barrier_eV": null, "interface_dipole_eV": null}, "definitions": {"electron_barrier_eV": "The substrate's conduction edge less the Fermi level.", "hole_barrier_eV": "The Fermi level less the substrate's valence edge.", "work_of_separation_J_per_m2": "The energy to part the interface into two relaxed slabs, with the film still strained.", "shortest_distance_across_A": "The shortest distance between an atom of the substrate and one of the film.", "interface_dipole_eV": "How far joining raises the film's levels against the substrate's, from where a common vacuum level puts them.", "standard_errors": "Rough allowances for tied endings, a field in a slab, charge in r²SCAN's bands or a semimetal's gap on the k-mesh. They aren't statistical, and leave out the method's own error."}, "search": ["the learned potential PET-MAD, with D3's dispersion, relaxed 32 placings of 2 pairs of endings, and has a work of separation of 1.04 J/m² for this one", "Bi₂Te₂S ends, before relaxing and in one cell of its face, in Te, Bi at 1.8 Å", "Cu₃Al ends, before relaxing and in one cell of its face, in Cu₂, CuAl at 0.8 Å, CuAl at 2.3 Å"], "other_endings": null, "bonding": "shortest distance across 2.62 Å (Cu–Te, the film's atom first); contacts within 1.17 times their covalent radii and 0.7 Å of both atoms' shortest: Cu–Te 15.9 per nm² at 2.62–3.14 Å", "structure": {"cell_A": [[4.259, 0.0, 0.0], [0.0, 14.754, 0.0], [0.0, 0.0, 56.0]], "symbols": "Te Bi S Bi Te Te Bi S Bi Te Te Bi S Bi Te Te Bi S Bi Te Te Bi S Bi Te Te Bi S Bi Te Te Bi S Bi Te Te Bi S Bi Te Te Bi S Bi Te Te Bi S Bi Te Te Bi S Bi Te Te Bi S Bi Te Cu Cu Cu Al Al Cu Cu Cu Cu Cu Cu Al Al Cu Cu Cu Cu Cu Cu Al Al Cu Cu Cu Cu Cu Cu Al Al Cu Cu Cu Cu Cu Cu Al Al Cu Cu Cu Cu Cu Cu Al Al Cu Cu Cu Cu Cu Cu Al Al Cu Cu Cu Cu Cu Cu Al Al Cu Cu Cu Cu Cu Cu Al Al Cu Cu Cu", "substrate_atoms": 60, "positions_from_the_learned_potential_A": [[2.14, 3.69, 7.28], [2.13, 1.24, 9.06], [0.0, 2.46, 10.8], [2.13, 3.69, 12.52], [2.13, 1.23, 14.3], [4.26, 2.46, 17.48], [0.0, 0.0, 19.26], [2.13, 1.23, 20.99], [4.26, 2.46, 22.72], [0.0, 0.0, 24.49], [2.13, 1.23, 27.67], [0.0, 2.46, 29.45], [4.22, 0.05, 31.19], [2.17, 1.28, 32.82], [4.25, 2.4, 34.81], [0.01, 7.38, 7.28], [0.01, 4.92, 9.06], [2.13, 6.15, 10.8], [4.26, 7.38, 12.52], [0.0, 4.92, 14.3], [2.13, 6.15, 17.48], [2.13, 3.69, 19.26], [4.26, 4.92, 20.99], [2.13, 6.15, 22.72], [2.13, 3.69, 24.49], [4.26, 4.92, 27.67], [2.13, 6.15, 29.45], [2.14, 3.66, 31.19], [4.24, 4.86, 32.91], [2.13, 6.12, 34.66], [2.14, 11.07, 7.28], [2.13, 8.61, 9.06], [0.0, 9.84, 10.8], [2.13, 11.07, 12.52], [2.13, 8.61, 14.3], [4.26, 9.84, 17.48], [0.0, 7.38, 19.26], [2.13, 8.61, 20.99], [4.26, 9.84, 22.72], [0.0, 7.38, 24.49], [2.13, 8.61, 27.67], [0.0, 9.84, 29.45], [4.22, 7.41, 31.25], [2.17, 8.65, 32.87], [4.25, 9.94, 34.82], [0.01, 0.0, 7.28], [0.01, 12.3, 9.06], [2.13, 13.53, 10.8], [4.26, 14.75, 12.52], [0.0, 12.3, 14.3], [2.13, 13.52, 17.48], [2.13, 11.07, 19.26], [4.26, 12.3, 20.99], [2.13, 13.52, 22.72], [2.13, 11.07, 24.49], [4.26, 12.3, 27.67], [2.13, 13.52, 29.45], [2.15, 11.01, 31.18], [4.25, 12.26, 32.84], [2.13, 13.52, 34.58], [0.19, 7.38, 48.72], [0.19, 4.91, 48.72], [2.32, 8.61, 48.08], [2.32, 6.15, 48.17], [0.2, 8.61, 46.55], [0.19, 6.15, 46.53], [2.32, 7.37, 45.81], [2.32, 4.93, 45.81], [0.2, 7.38, 44.35], [0.19, 4.92, 44.35], [2.32, 8.61, 43.57], [2.32, 6.15, 43.55], [0.2, 8.61, 42.14], [0.19, 6.15, 42.12], [2.32, 7.39, 41.34], [2.33, 4.91, 41.34], [0.2, 7.39, 39.92], [0.2, 4.91, 39.92], [2.33, 8.61, 39.1], [2.32, 6.15, 39.16], [0.2, 8.57, 37.64], [0.18, 6.14, 37.69], [2.32, 7.37, 36.97], [2.31, 4.92, 36.97], [0.19, 2.47, 48.72], [0.19, 14.75, 48.72], [2.32, 3.69, 48.08], [2.32, 1.23, 48.17], [0.2, 3.69, 46.55], [0.19, 1.23, 46.53], [2.32, 2.46, 45.81], [2.32, 0.01, 45.81], [0.2, 2.46, 44.35], [0.19, 0.01, 44.35], [2.32, 3.69, 43.57], [2.32, 1.23, 43.55], [0.2, 3.69, 42.14], [0.19, 1.23, 42.12], [2.32, 2.46, 41.31], [2.32, 0.01, 41.32], [0.19, 2.45, 39.88], [0.19, 0.0, 39.9], [2.33, 3.69, 39.1], [2.32, 1.23, 39.06], [0.2, 3.71, 37.64], [0.2, 1.22, 37.57], [2.32, 2.46, 36.83], [2.32, 14.74, 36.94], [0.19, 12.3, 48.72], [0.19, 9.83, 48.72], [2.32, 13.52, 48.08], [2.32, 11.07, 48.17], [0.2, 13.53, 46.55], [0.19, 11.07, 46.53], [2.32, 12.29, 45.81], [2.32, 9.85, 45.81], [0.2, 12.29, 44.35], [0.19, 9.84, 44.35], [2.32, 13.53, 43.57], [2.32, 11.07, 43.55], [0.2, 13.53, 42.14], [0.19, 11.07, 42.12], [2.32, 12.3, 41.32], [2.32, 9.84, 41.3], [0.2, 12.3, 39.9], [0.19, 9.84, 39.87], [2.32, 13.52, 39.15], [2.33, 11.07, 39.07], [0.19, 13.52, 37.65], [0.2, 11.06, 37.58], [2.32, 12.3, 36.93], [2.32, 9.83, 36.83]], "relaxed_positions_A": [[2.14, 3.69, 7.28], [2.13, 1.24, 9.06], [0.0, 2.46, 10.8], [2.13, 3.69, 12.52], [2.13, 1.23, 14.3], [4.26, 2.46, 17.48], [0.0, 0.0, 19.26], [2.13, 1.23, 20.99], [4.26, 2.46, 22.72], [0.0, 0.0, 24.49], [2.13, 1.23, 27.67], [0.0, 2.46, 29.45], [4.24, 0.05, 31.22], [2.16, 1.31, 32.85], [4.25, 2.44, 34.84], [0.01, 7.38, 7.28], [0.01, 4.92, 9.06], [2.13, 6.15, 10.8], [4.26, 7.38, 12.52], [0.0, 4.92, 14.3], [2.13, 6.15, 17.48], [2.13, 3.69, 19.26], [4.26, 4.92, 20.99], [2.13, 6.15, 22.72], [2.13, 3.69, 24.49], [4.26, 4.92, 27.67], [2.13, 6.15, 29.45], [2.13, 3.67, 31.11], [4.24, 4.84, 32.91], [2.13, 6.1, 34.69], [2.14, 11.07, 7.28], [2.13, 8.61, 9.06], [0.0, 9.84, 10.8], [2.13, 11.07, 12.52], [2.13, 8.61, 14.3], [4.26, 9.84, 17.48], [0.0, 7.38, 19.26], [2.13, 8.61, 20.99], [4.26, 9.84, 22.72], [0.0, 7.38, 24.49], [2.13, 8.61, 27.67], [0.0, 9.84, 29.45], [4.23, 7.42, 31.21], [2.17, 8.66, 32.87], [4.24, 9.91, 34.82], [0.01, 0.0, 7.28], [0.01, 12.3, 9.06], [2.13, 13.53, 10.8], [4.26, 14.75, 12.52], [0.0, 12.3, 14.3], [2.13, 13.52, 17.48], [2.13, 11.07, 19.26], [4.26, 12.3, 20.99], [2.13, 13.52, 22.72], [2.13, 11.07, 24.49], [4.26, 12.3, 27.67], [2.13, 13.52, 29.45], [2.14, 10.99, 31.16], [4.25, 12.25, 32.86], [2.14, 13.52, 34.61], [0.19, 7.39, 48.84], [0.19, 4.92, 48.84], [2.33, 8.61, 48.21], [2.32, 6.15, 48.3], [0.2, 8.61, 46.68], [0.2, 6.15, 46.66], [2.33, 7.38, 45.93], [2.33, 4.93, 45.93], [0.2, 7.38, 44.48], [0.2, 4.93, 44.47], [2.33, 8.61, 43.69], [2.33, 6.15, 43.68], [0.2, 8.61, 42.26], [0.2, 6.15, 42.25], [2.33, 7.39, 41.43], [2.33, 4.92, 41.43], [0.2, 7.39, 40.02], [0.2, 4.92, 40.03], [2.34, 8.62, 39.19], [2.33, 6.15, 39.22], [0.21, 8.59, 37.73], [0.19, 6.15, 37.77], [2.34, 7.38, 37.02], [2.33, 4.92, 37.02], [0.19, 2.47, 48.84], [0.19, 14.75, 48.84], [2.33, 3.69, 48.21], [2.32, 1.23, 48.3], [0.2, 3.7, 46.68], [0.2, 1.24, 46.66], [2.33, 2.46, 45.93], [2.33, 0.01, 45.93], [0.2, 2.46, 44.48], [0.2, 0.01, 44.47], [2.33, 3.7, 43.69], [2.33, 1.24, 43.68], [0.2, 3.7, 42.26], [0.2, 1.24, 42.25], [2.33, 2.47, 41.41], [2.33, 0.01, 41.42], [0.2, 2.46, 39.98], [0.2, 0.01, 40.02], [2.34, 3.69, 39.19], [2.33, 1.23, 39.14], [0.21, 3.71, 37.73], [0.2, 1.22, 37.68], [2.33, 2.47, 36.91], [2.33, 14.75, 36.99], [0.19, 12.31, 48.84], [0.19, 9.83, 48.84], [2.33, 13.53, 48.21], [2.32, 11.07, 48.3], [0.2, 13.53, 46.68], [0.2, 11.07, 46.66], [2.33, 12.3, 45.93], [2.33, 9.85, 45.93], [0.2, 12.3, 44.48], [0.2, 9.85, 44.47], [2.33, 13.53, 43.69], [2.33, 11.07, 43.68], [0.2, 13.53, 42.26], [0.2, 11.07, 42.25], [2.33, 12.3, 41.42], [2.33, 9.85, 41.41], [0.2, 12.3, 40.02], [0.2, 9.85, 39.98], [2.32, 13.53, 39.23], [2.33, 11.08, 39.13], [0.19, 13.53, 37.77], [0.21, 11.08, 37.67], [2.32, 12.31, 36.98], [2.34, 9.84, 36.9]], "largest_force_eV_per_A": 0.029}, "notes_on_the_results": {"warnings": ["Spin–orbit coupling may close or invert Bi₂Te₂S's gap, so its edges may be out by a few tenths of an eV.", "The Fermi level has reached r²SCAN's own conduction band, whose carriers hold it back, so the barriers are less sure. The edges are read just behind the relaxed atoms.", "The comparison with measurements had no search of the whole zone, and took every spin–orbit shift from r²SCAN, so it doesn't test how the edges of Bi₂Te₂S are found here."], "why_null": "Values of electron_barrier_eV, hole_barrier_eV, interface_dipole_eV and other_endings that aren't known to be sound are left out."}, "run_times": ["structure search with the learned potential PET-MAD and D3 (132 atoms): 204 s on 16 vCPUs (AMD EPYC).", "r²SCAN+rVV10 potentials and edges of a bulk crystal in our DFT code (5 atoms): 14 s on 16 vCPUs (AMD EPYC).", "HSE06 band edges of a bulk crystal in our DFT code (5 atoms): 16 s on 16 vCPUs (AMD EPYC).", "r²SCAN+rVV10 relaxation of a slab in our DFT code, 5 runs (60 to 132 atoms): 115 to 1,271 s each on 16 vCPUs (Intel Xeon).", "r²SCAN+rVV10 single point of a slab in our DFT code, 5 runs (60 to 132 atoms): 99 to 799 s each on 16 vCPUs (Intel Xeon).", "HSE06 band edges of Bi₂Te₂S, at listed points and over the zone, in our DFT code (5 atoms): 21 s on 16 vCPUs (Intel Xeon).", "HSE06 band edges of Bi₂Te₂S over the zone, without and with spin–orbit coupling, each started from r²SCAN, in our DFT code (5 atoms): 418 s on 16 vCPUs (Intel Xeon)."]}